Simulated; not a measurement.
{"formula": "GdLu7O12", "space_group": "I2_12_12_1", "property": "orbital make-up of the electronic states", "method": {"name": "r²SCAN, with Löwdin's projections of the states", "program": "our DFT code", "known_error": "In our tests on 61 crystals, our DFT code and VASP agreed within 0.05 eV on a centre and 1 point on a share nine times in ten, but another choice of orbitals often changes a share by 10 to 60% of itself, and typically moves a centre by 0.1 eV, or by 0.3 for an early metal's d and 0.7 for a metal's p."}, "notes": ["Our DFT code projects the states on free atoms' orbitals, made orthogonal by Löwdin's method, and our own script averages over energy, so counts and shares are approximate.", "A shell's centre is the mean energy of the middle 80% of its filled states, over all its element's atoms, and its marks are the means around their 10% and 90% points. Its count includes its share of the bonds, so a formally empty shell has one too.", "What a shell has below the lowest energy that is counted, as in the 2s bands of N, O and F, is left out, so its count can be short.", "r²SCAN puts Gd's filled 4f states about 3 eV too high, and its empty ones too low.", "Energies are from the valence-band top, and states are counted down to −12 eV. A shell may have gaps between its marks, so its centre is a mean and needn't be a level. Weight in a distant band can pull a mark far out, and the centre too.", "The shares of the highest filled and the lowest empty state are means over any states that are degenerate with them. Those within 0.3 eV can differ, since a flatter band nearby can outweigh that state.", "The d shells of Gd and Lu are wide enough to take in part of the neighbours' states, so their weight in the filled states can be too high.", "r²SCAN puts Lu's filled 4f levels too high, so their centre is too shallow, and their share of the highest filled states can be too high.", "These states are calculated without spin–orbit coupling, which would split Gd 4f and Lu 4f.", "The remaining notes are on the crystal's structure and ground state.", "The gap in r²SCAN is typically 20 to 30% too narrow, by our tests.", "r²SCAN can choose the wrong magnetic order, or give one to a crystal that really has none."], "caution": "Some of these results are doubtful; see the notes after them.", "values": {"filled_shells": {"Gd 5d": {"electrons_per_atom": 1.2, "centre_eV": -2.58, "lower_mark_eV": -3.7, "upper_mark_eV": -1.1}, "Gd 4f": {"electrons_per_atom": 7.1, "centre_eV": -1.99, "lower_mark_eV": -2.6, "upper_mark_eV": -1.3}, "Lu 5d": {"electrons_per_atom": 1.2, "centre_eV": -2.59, "lower_mark_eV": -3.6, "upper_mark_eV": -1.1}, "Lu 4f": {"electrons_per_atom": 14.0, "centre_eV": -1.68, "lower_mark_eV": -2.2, "upper_mark_eV": -1.1}, "O 2p": {"electrons_per_atom": 4.9, "centre_eV": -2.06, "lower_mark_eV": -3.4, "upper_mark_eV": -0.5}}, "shares_within_0.3_eV_of_the_valence_band_top_percent": {"O 2p": 71, "Lu 4f": 23, "Gd 4f": 2, "Lu 5d": 2, "the rest": 2}, "shares_within_0.3_eV_of_the_conduction_band_bottom_percent": {"Lu 5d": 17, "O 2p": 7, "Gd 4f": 5, "Gd 5d": 2, "the rest": 68}, "shares_of_the_highest_filled_state_percent": {"O 2p": 74, "Lu 4f": 20, "Gd 4f": 3, "Lu 5d": 1, "the rest": 2}, "shares_of_the_lowest_empty_state_percent": {"Lu 5d": 15, "Gd 4f": 6, "O 2p": 4, "Gd 5d": 2, "the rest": 72}, "other_spins_edge_below_the_valence_band_top_eV": 0.06, "other_spins_edge_above_the_conduction_band_bottom_eV": 0.03, "top_and_bottom_have_opposite_spins": true}, "structure": {"cell": {"a": 10.407, "b": 10.414, "c": 10.423}, "sites": [["Gd", "4c", 0, 0.25, 0.2182], ["Lu", "4a", 0.2847, 0, 0.25], ["Lu", "4a", 0.7811, 0, 0.25], ["Lu", "4b", 0.25, 0.2149, 0], ["Lu", "4b", 0.25, 0.7172, 0], ["Lu", "4c", 0, 0.25, 0.7169], ["Lu", "8d", 0.0015, 0.4995, 0.9973], ["O", "8d", 0.0971, 0.1419, 0.8695], ["O", "8d", 0.1006, 0.362, 0.3739], ["O", "8d", 0.1294, 0.4015, 0.6432], ["O", "8d", 0.1321, 0.0923, 0.1375], ["O", "8d", 0.1409, 0.1303, 0.5978], ["O", "8d", 0.1447, 0.3709, 0.0966]], "relaxed_in": "r²SCAN", "starting_structure": "a guess, made by putting other elements into another crystal's structure, and relaxing or resizing it with learned potentials"}, "ground_state": {"method": "r²SCAN", "program": "our DFT code", "energy_above_hull_meV_per_atom": 5, "magnetic_order": "ferromagnetic", "kind_of_order_is_decided_in_this_method": false}, "notes_on_the_results": {"notes": ["The rest of the states lies in shells that aren't named, such as most elements' outer s, or in no orbital, as between the atoms. At the conduction-band bottom it is so large that the named shells are a poor description. Most metals' empty p shells aren't projected on, so their neighbours' counts and shares take in part of that weight.", "The remaining notes are on the crystal's structure and ground state.", "The magnetic order is undecided, since the lowest states are too close to rank with confidence."]}, "run_times": {"this_property": ["Our DFT code, r²SCAN single point with density of states (40 atoms, 4×4×4 k-mesh, 8×8×8 k-mesh for the density of states, spin-polarised): 22 min on 16 vCPUs (AMD EPYC)."]}}